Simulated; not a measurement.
{"formula": "Sc6Ge5", "space_group": "Ibam", "property": "plasma frequency and Fermi velocity", "method": {"name": "r²SCAN", "program": "The DFT code and BoltzTraP2 26.3.1", "known_error": "In our tests on 28 metals, its plasma frequencies missed the measured ones by 13% in the median and were mostly too high, most of all in the magnets Fe and FeSn, at 1.7 and 2.6 times the measured."}, "notes": ["BoltzTraP2 interpolated the bands from 1513 irreducible k-points. The sums over the Fermi surface are at 300 K, without spin–orbit coupling. The plasma frequency is Drude's, unscreened. All electrons are taken to have one mean free path λ, which isn't calculated. Correlations that make electrons heavier are left out."], "structure": {"cell": {"a": 8.247, "b": 17.974, "c": 5.853}, "sites": [["Sc", "8g", 0, 0.3037, 0.25], ["Sc", "8j", 0.1164, 0.139, 0], ["Sc", "8j", 0.2318, 0.4434, 0], ["Ge", "4a", 0, 0, 0.25], ["Ge", "8j", 0.0949, 0.5777, 0], ["Ge", "8j", 0.1939, 0.7959, 0]], "relaxed_in": "r²SCAN", "starting_structure": "a guess, made by putting other elements into another crystal's structure, and relaxing or resizing it with learned potentials"}, "values": {"plasma_frequency_eV": 1.65, "rms_fermi_velocity_1e5_m_per_s": 2.02, "resistivity_times_mean_free_path_1e-16_ohm_m2": 41.3, "lowest_plasma_frequency_eV": 1.47, "highest_plasma_frequency_eV": 1.78, "resistivity_times_mean_free_path_along_best_axis_1e-16_ohm_m2": 38.6, "resistivity_times_mean_free_path_along_worst_axis_1e-16_ohm_m2": 44.0}, "ground_state": {"method": "r²SCAN", "program": "dft", "energy_above_hull_meV_per_atom": 34, "magnetic_order": "none"}, "notes_on_the_results": {"notes": ["The plasma frequency is 1.78 eV along a, 1.70 along c and 1.47 along b, with a root mean square of 1.65. On their own k-mesh, these sums have 0.51 states per eV and atom at the Fermi level.", "The resistivity times λ is 38.6 × 10⁻¹⁶ Ω m² along a, 41.7 along b and 44.0 along c, with a harmonic mean of 41.3."]}, "run_times": {"this_property": ["r²SCAN single point with band energies, 10 runs (22 atoms, 120 k-points): from 21 s (bands at 40 k-points) to 96 s (bands at 757 k-points) on 16 vCPUs (AMD EPYC), summing to 11 min.", "BoltzTraP2, band interpolation and Boltzmann transport, 5 runs (22 atoms): from 4 s (7 bands, 40 irreducible k-points) to 17 s (8 bands, 1,513 irreducible k-points) on 4 vCPUs (Intel Xeon), summing to 35 s.", "Together these used 3.0 vCPU-hours."]}}